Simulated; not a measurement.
{"property": "wetting of a surface by a metal: the energies of its first pseudomorphic layers", "metal": "Os", "substrate": "bare TiC(100)", "series": ["Whole layers on bare TiC(100), by the metal", "Whole layers of Os, by the substrate"], "slab": "The slab was cut from the bulk crystal, with 4 atomic layers. The lowest 2 are held at the bulk's places. Its cell has 8 atoms. ", "method": "Plane-wave PAW DFT, with a dipole correction, a 16×16 k-mesh shifted off Γ and 0.15 eV of Gaussian smearing, from which the energies are extrapolated to none. r²SCAN+rVV10 (cutoff 570 eV) chose the structures. PBEsol (420 eV), rev-vdW-DF2 (420 eV) and RPBE (420 eV) relaxed those again wherever they give a value, with no wider search. All are on r²SCAN+rVV10's lattice. In the DFT code each final energy had a search for lower electronic states with collinear spins, which doesn't try every magnetic order. There is no spin–orbit, zero-point or thermal term, and no vibrations were calculated. The free atom is in each method's lowest state, which needn't be the real atom's.", "search": "Each layer has one atom in the face's smallest cell. It was relaxed from several symmetric places on each of the lowest stacks so far. Each method then relaxed the best again from a shifted start with no symmetry, while the other places may be saddles. The face's smallest cell allows nothing with a longer period, such as a slightly denser or looser layer, a dislocation, a ripple, or an alloy or antiferromagnetic order within a layer, any of which could lie lower. The clean face is unreconstructed too, which favours wetting where the real one reconstructs.", "definitions": "A layer's energy is the best stack's with it less the best without it, for each atom, over the unstrained bulk metal. If the first is negative, a whole layer is lower than large islands on this bare surface, so the metal wets it in equilibrium. If it's positive, this pseudomorphic layer alone doesn't wet.", "known_errors": "This method missed our own mark against measurements. In r²SCAN+rVV10 the first layer's sign gave the observed growth in 29 of 35 pairs, and wrongly said 'wets' in 1 and 'does not wet' in 5, while guessing that metals alone are wetted gets 29. Most of the latter misses are cobalt's. Real growth needn't be in equilibrium, and no nitride or carbide was among those pairs. On twelve of their own faces, metals' layers, which should be zero, were within 0.04 eV of it (about 1% of their cohesive energies). The smallest cell can hold a layer that isn't stable. ", "layers'_energies_over_the_bulk_metal_eV": {"layer 1": {"r²SCAN+rVV10": 1.96, "PBEsol": 1.83, "rev-vdW-DF2": 1.69, "RPBE": 1.67}, "layer 2": {"r²SCAN+rVV10": -0.21, "PBEsol": -0.14, "rev-vdW-DF2": -0.15, "RPBE": -0.19}, "layer 3": {"r²SCAN+rVV10": 1.04, "PBEsol": 1.09, "rev-vdW-DF2": 1.02, "RPBE": 0.95}}, "agreement_on_the_sign": {"layer 1": "all 4 methods agree", "layer 2": "all 4 methods agree", "layer 3": "all 4 methods agree"}, "first_layer's_change_of_the_surface_energy_J_per_m2": {"r²SCAN+rVV10": 3.37, "PBEsol": 3.15, "rev-vdW-DF2": 2.9, "RPBE": 2.87}, "first_layer's_binding_against_free_atoms_eV": {"r²SCAN+rVV10": 6.6, "PBEsol": 7.63, "rev-vdW-DF2": 7.02, "RPBE": 5.92}, "free_atom's_unpaired_electrons": {"r²SCAN+rVV10": 4.0, "PBEsol": 4.0, "rev-vdW-DF2": 4.0, "RPBE": 4.0}, "bulk_metal_cohesive_energy_eV": {"r²SCAN+rVV10": 8.56, "PBEsol": 9.46, "rev-vdW-DF2": 8.71, "RPBE": 7.59}, "in_r²SCAN+rVV10": {"surface_cell_ang": [[2.542, -1.695], [1.695, 2.542]], "bulk_metal": "hcp, with a = 2.731 Å and c = 4.309 Å", "principal_strains_of_the_layers_percent": {"against bcc (100) at the same volume per atom": [0.8, 0.8]}, "clean_slab": {"work_function_eV": 4.52}, "with 1 layer": {"neighbours_beneath_from_the_first_layer_up": ["1 C at 1.88 Å, and straight above C at a depth of 1.88 Å"], "top_layer's_other_places_over_this_one_eV": {"2 C at 2.10 Å": 0.8, "1 Ti at 2.55 Å, and straight above Ti at a depth of 2.55 Å": 2.68}, "bader_charges_from_the_first_layer_up_e": [-0.21], "Hirshfeld_moments_from_the_first_layer_up_muB": [0.0], "top_layer's_d_band_centre_within_-10_to_8_eV_of_the_Fermi_level_eV": -1.06, "work_function_eV": 4.11, "atoms_ang": ["Ti 0.000 0.000 2.000", "C 2.118 0.424 2.000", "C 0.000 0.000 4.160", "Ti 2.118 0.424 4.160", "Ti 0.000 0.000 6.303", "C 2.118 0.424 6.308", "Ti 2.118 0.424 8.440", "C 0.000 0.000 8.436", "Os 0.000 0.000 10.313"]}, "with 2 layers": {"neighbours_beneath_from_the_first_layer_up": ["1 C at 2.02 Å, and straight above C at a depth of 2.02 Å", "4 Os at 2.57 Å, and straight above Ti at a depth of 3.46 Å"], "bader_charges_from_the_first_layer_up_e": [0.01, -0.08], "Hirshfeld_moments_from_the_first_layer_up_muB": [0.18, 0.93], "top_layer's_d_band_centre_within_-10_to_8_eV_of_the_Fermi_level_eV": -1.49, "work_function_eV": 5.15, "atoms_ang": ["Ti 0.000 0.000 2.000", "C 2.118 0.424 2.000", "C 0.000 0.000 4.160", "Ti 2.118 0.424 4.160", "Ti 0.000 0.000 6.302", "C 2.118 0.424 6.312", "Ti 2.118 0.424 8.410", "C 0.000 0.000 8.452", "Os 0.000 0.000 10.470", "Os 2.118 0.424 11.870"]}, "with 3 layers": {"neighbours_beneath_from_the_first_layer_up": ["1 C at 1.98 Å, and straight above C at a depth of 1.98 Å", "4 Os at 2.70 Å, and straight above Ti at a depth of 3.61 Å", "4 Os at 2.59 Å, and straight above Os at a depth of 3.05 Å"], "bader_charges_from_the_first_layer_up_e": [-0.13, 0.09, -0.08], "Hirshfeld_moments_from_the_first_layer_up_muB": [0.06, 0.48, 1.0], "top_layer's_d_band_centre_within_-10_to_8_eV_of_the_Fermi_level_eV": -1.39, "work_function_eV": 4.93, "atoms_ang": ["Ti 0.000 0.000 2.000", "C 2.118 0.424 2.000", "C 0.000 0.000 4.160", "Ti 2.118 0.424 4.160", "Ti 0.000 0.000 6.312", "C 2.118 0.424 6.313", "Ti 2.118 0.424 8.426", "C 0.000 0.000 8.434", "Os 0.000 0.000 10.418", "Os 2.118 0.424 12.033", "Os 4.237 0.847 13.466"]}}, "run_times": ["r²SCAN+rVV10 relaxation of a clean slab (8 atoms): 42 s on 16 vCPUs (AMD EPYC).", "r²SCAN+rVV10 relaxation of whole layers, with the search for lower states, in the DFT code, 9 runs (9 to 11 atoms): 108 to 1,213 s each on 8 vCPUs (AMD EPYC).", "r²SCAN+rVV10 relaxation of whole layers from a shifted start, with no symmetry, in the DFT code, 7 runs (9 to 11 atoms): 73 to 658 s each on 8 vCPUs (AMD EPYC).", "PBEsol relaxation of a clean slab (8 atoms): 7 s on 16 vCPUs (AMD EPYC).", "PBEsol relaxation of whole layers, with the search for lower states, in the DFT code, 3 runs (9 to 11 atoms): 68 to 151 s each on 8 vCPUs (AMD EPYC, Intel Xeon).", "PBEsol relaxation of whole layers from a shifted start, with no symmetry, in the DFT code, 3 runs (9 to 11 atoms): 49 to 127 s each on 8 vCPUs (AMD EPYC).", "rev-vdW-DF2 relaxation of a clean slab (8 atoms): 9 s on 16 vCPUs (AMD EPYC).", "rev-vdW-DF2 relaxation of whole layers, with the search for lower states, in the DFT code, 3 runs (9 to 11 atoms): 50 to 110 s each on 8 vCPUs (AMD EPYC, Intel Xeon).", "rev-vdW-DF2 relaxation of whole layers from a shifted start, with no symmetry, in the DFT code, 3 runs (9 to 11 atoms): 46 to 109 s each on 8 vCPUs (AMD EPYC).", "RPBE relaxation of a clean slab (8 atoms): 9 s on 16 vCPUs (AMD EPYC).", "RPBE relaxation of whole layers, with the search for lower states, in the DFT code, 3 runs (9 to 11 atoms): 50 to 77 s each on 8 vCPUs (AMD EPYC).", "RPBE relaxation of whole layers from a shifted start, with no symmetry, in the DFT code, 3 runs (9 to 11 atoms): 29 to 152 s each on 8 vCPUs (AMD EPYC).", "r²SCAN+rVV10 single point of a clean slab, with the search for lower states, in the DFT code (8 atoms): 55 s on 16 vCPUs (AMD EPYC).", "r²SCAN+rVV10 states of a free atom in the DFT code (1 atoms): 363 s on 8 vCPUs (AMD EPYC).", "r²SCAN+rVV10 relaxation of a bulk metal in the DFT code (2 atoms): 18 s on 8 vCPUs (AMD EPYC).", "PBEsol single point of a clean slab, with the search for lower states, in the DFT code (8 atoms): 27 s on 16 vCPUs (AMD EPYC).", "PBEsol states of a free atom in the DFT code (1 atoms): 23 s on 8 vCPUs (AMD EPYC).", "PBEsol relaxation of a bulk metal in the DFT code (2 atoms): 9 s on 8 vCPUs (AMD EPYC).", "rev-vdW-DF2 single point of a clean slab, with the search for lower states, in the DFT code (8 atoms): 26 s on 16 vCPUs (AMD EPYC).", "rev-vdW-DF2 states of a free atom in the DFT code (1 atoms): 43 s on 8 vCPUs (AMD EPYC).", "rev-vdW-DF2 relaxation of a bulk metal in the DFT code (2 atoms): 17 s on 8 vCPUs (AMD EPYC).", "RPBE single point of a clean slab, with the search for lower states, in the DFT code (8 atoms): 24 s on 16 vCPUs (AMD EPYC).", "RPBE states of a free atom in the DFT code (1 atoms): 55 s on 8 vCPUs (AMD EPYC).", "RPBE relaxation of a bulk metal in the DFT code (2 atoms): 9 s on 8 vCPUs (AMD EPYC)."]}